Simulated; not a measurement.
{"property": "local vibrational modes of a defect", "host": "wurtzite ZnO", "formula": "ZnO", "defect": "Li on a site of Zn paired with N on a site of O", "symbol": "Li_Zn–N_O", "charge": "-1", "space_group_of_the_host": "P6_3mc", "series": ["Local modes of N on a site of O paired with another defect, in wurtzite ZnO", "Local modes of Li_Zn–N_O in wurtzite ZnO, by charge", "Local modes of Li_Zn–N_O(-1) across hosts"], "method": "Every value is calculated by DFT, and not measured, in the plane-wave PAW program VASP 6.6.1, and is in the meta-GGA r²SCAN unless it's under another method's name. The cell has 72 sites, on the lattice of r²SCAN in our DFT code, with one mean-value k-point, a cutoff of 500 eV and the PAW files Li_sv_GW, N_GW_new, O_GW_new and Zn_GW. Its charge has a uniform background, and its forces no correction for that. Each run began with a rough one in PBEsol, from neutral atoms, whose mismatch in charge can set off a BRMIX warning there. The form and spin that it starts from were the lowest at this charge in HSE06, in a search of many sites, shapes and spins in our DFT code, on an earlier build, in which this charge is stable for some Fermi levels. That leaves out states whose carrier spreads into the host's bands. Such a search misses a lower form in about 4% of cases. r²SCAN relaxed that start, and moved each light atom (N#1 and Li#2) by ±0.02 Å along three axes. The other force constants began as the perfect supercell's in r²SCAN, with guessed springs for new bonds. Those that a local mode needs were then calculated, by further moves along it, until at least 95% of it lay along calculated moves. That analysis is by our own code. To compare methods, the screened hybrid HSE06 and the GGAs PBEsol and RPBE were each set to relax the defect in that cell, and to move it there along the highest of those modes, up to three (only the highest of a degenerate set), allowing for a small change in their shape. All keep that one lattice. Each method's own would change its values. There is no dispersion term, spin–orbit coupling, temperature or zero-point expansion of the lattice.", "lab_check": "For modes of heavier atoms, r²SCAN passed a check against 45 measured lines in semiconductors, with none in an oxide. It found no mode for one. Its harmonic values of the rest were 2.0% off on average and 9% at worst, and its changes between defects in one host were 8% off, with the right sign in 269 of the 270 that were over 3%. HSE06 was about 2% off, and PBEsol and RPBE 3 to 4% too low. Over both H and heavier atoms, 45 isotope shifts were 4.6% off. Most of the measured lines were read in abstracts, reviews and tables, and no mode in a gap of the host's bands was among them.", "known_error": "In 95 defects in oxides, nitrides and other crystals with wide gaps, a cell of about twice this size changed local modes by 0.5% on average and 2.6% at most, but for one that relaxed otherwise. A 2×2×2 k-mesh changed those of about 120 defects by 0.2% on average and 3% at most. Harder PAW files at 950 eV changed 115 defects' modes by 0.5% on average and 7% at most. Moving every atom changed three defects' by at most 0.2%. A mode near a band's edge can count as local in one cell and not in another, and one can be missed if it's weakly localised, above all in a gap, or if it lies mostly on a displaced neighbour. Under 1,000 cm⁻¹ HSE06's values, which come from its forces, are now and then rough. ", "definitions": "A local mode here lies outside the perfect crystal's phonon bands (over 1% above their top, or in a gap and 2.5% clear of them), and has at least 30% of its kinetic energy on the light atoms and their neighbours. The defect's other atoms may have modes of their own, which are given apart, and only where they were calculated and lie over 2% above the bands. The point group is that of the atoms within about 3 Å of the defect, to 0.05 Å. Modes that it makes degenerate are given as one, at their mean, since the cell's shape and its k-points can split them, and can lower the point group too. Wavenumbers are harmonic unless they're called anharmonic, and are for each element's commonest isotope. Whether a mode shows in infrared absorption or Raman scattering isn't calculated. A light atom's force constants and own wavenumbers are with every other atom held, along its three principal axes, and aren't lines of a spectrum. Its quartiles are those of the wavenumbers among which its kinetic energy along that axis is shared once all atoms move. Inside the host's bands these are rough, since they rest mostly on the perfect crystal's force constants, and are no sharp lines. A small v is a vacancy.", "notes": ["RPBE has no value for a mode that may mix strongly with others in that method, or that it found unstable."], "structure_in_r²SCAN": {"shape": "One N lies on a 4-fold site of O, with 3 Zn at 1.92 Å and 1 Li at 2.27 Å. One Li lies on a 4-fold site of Zn, with 3 O at 1.93 Å and 1 N at 2.27 Å. Those two atoms are 2.27 Å apart.", "point_group": "C3v", "atoms_Å": {"N#1": "0.000 0.000 0.000", "Li#2": "-0.003 -0.003 -2.271", "Zn#3": "0.003 -1.869 0.424", "Zn#4": "1.620 0.935 0.424", "Zn#5": "-1.619 0.936 0.425", "O#6": "-1.617 0.929 -2.766", "O#7": "1.612 0.928 -2.765", "O#8": "-0.002 -1.869 -2.767", "Zn#9": "1.597 0.916 -4.711", "Zn#10": "3.192 0.006 -2.135", "Zn#11": "1.605 2.757 -2.133", "Zn#12": "-0.001 -1.855 -4.713"}, "largest_force_left_eV/Å": 0.007}, "electrons_in_r²SCAN": {"net_spin_μB": 1, "moments_in_the_atoms'_spheres_μB": {"N#1": 0.59}, "least_gap_within_one_spin_at_the_k_point_eV": 1.4, "energies_of_other_net_spins_above_it_unrelaxed_eV": {"3 μB": 2.21}}, "top_of_the_host's_phonon_bands_in_r²SCAN": "584 cm⁻¹, from the force constants of a perfect cell of 140 sites. Those lack the long-range field of the longest longitudinal optical waves, which may lie higher, or in a gap. Without that field a gap among the optical bands can also close, and a mode in it then isn't listed.", "local_modes": [{"r²SCAN_wavenumber_cm⁻¹": 625, "degeneracy": 2, "split_in_this_cell_into_cm⁻¹": [626, 625], "lies": "7% above the host's phonon bands", "shares_of_its_kinetic_energy": {"N#1": 0.82, "Zn#3": 0.03, "Zn#4": 0.03, "Zn#5": 0.03}, "isotopes_in_r²SCAN": [{"change": "¹⁵N in place of ¹⁴N at N#1", "wavenumber_cm⁻¹": 608, "shift_cm⁻¹": -17.0}], "by_method_cm⁻¹": {"r²SCAN": 626, "HSE06": 631, "PBEsol": 617, "RPBE": 622, "r²SCAN on a shifted 2×2×2 k-mesh": 624}, "methods'_range_as_%_of_their_mean": 2.1}, {"r²SCAN_wavenumber_cm⁻¹": 339, "degeneracy": 2, "split_in_this_cell_into_cm⁻¹": [340, 339], "lies": "in the gap between the host's phonon bands, from 269 to 379 cm⁻¹", "shares_of_its_kinetic_energy": {"O#7": 0.15, "O#8": 0.14, "Li#2": 0.12, "N#1": 0.12, "O#6": 0.07, "Zn#9": 0.04, "Zn#10": 0.04, "Zn#11": 0.04, "Zn#12": 0.03, "Zn#5": 0.02}, "isotopes_in_r²SCAN": [{"change": "¹⁵N in place of ¹⁴N at N#1", "wavenumber_cm⁻¹": 339, "shift_cm⁻¹": -0.3}, {"change": "⁶Li in place of ⁷Li at Li#2", "wavenumber_cm⁻¹": 343, "shift_cm⁻¹": 3.5}], "by_method_cm⁻¹": {"r²SCAN": 340, "HSE06": 347, "PBEsol": 329, "RPBE": 337, "r²SCAN on a shifted 2×2×2 k-mesh": 342}, "methods'_range_as_%_of_their_mean": 5.5}, {"r²SCAN_wavenumber_cm⁻¹": 338, "degeneracy": "unclear, as this cell splits it from a partner, or mixes it with another mode, or its partner was missed", "lies": "in the gap between the host's phonon bands, from 269 to 379 cm⁻¹", "shares_of_its_kinetic_energy": {"N#1": 0.26, "O#6": 0.19, "Li#2": 0.08, "Zn#3": 0.04, "Zn#4": 0.04, "O#8": 0.04, "Zn#5": 0.04}, "moves_for_a_longest_of_1": {"N#1": "0.00 0.01 1.00", "Li#2": "0.45 -0.62 0.17", "Zn#3": "0.00 0.16 -0.11", "Zn#4": "-0.13 -0.08 -0.11", "Zn#5": "0.12 -0.06 -0.12", "O#6": "0.59 -0.39 0.36", "O#7": "-0.05 -0.10 0.10", "O#8": "0.03 -0.37 -0.08", "Zn#12": "0.00 0.02 0.07"}, "changes_of_bonds_with_those_moves": {"N#1–Zn#3": -0.4, "N#1–Zn#4": -0.39, "N#1–Zn#5": -0.39, "N#1–Li#2": 0.83, "Li#2–O#7": -0.15, "Li#2–O#8": -0.18}, "direction_of_N#1's_move": "0° from the c axis", "isotopes_in_r²SCAN": [{"change": "¹⁵N in place of ¹⁴N at N#1", "wavenumber_cm⁻¹": 333, "shift_cm⁻¹": -5.2}, {"change": "⁶Li in place of ⁷Li at Li#2", "no_value": "It then mixes with other modes, or no longer counts as local."}, {"change": "¹⁸O in place of ¹⁶O at O#6", "wavenumber_cm⁻¹": 332, "shift_cm⁻¹": -5.9}], "by_method_cm⁻¹": {"r²SCAN": 338, "HSE06": 342, "PBEsol": 329, "r²SCAN on a shifted 2×2×2 k-mesh": 337}, "methods'_range_as_%_of_their_mean": 3.8}, {"r²SCAN_wavenumber_cm⁻¹": 319, "degeneracy": 1, "lies": "in the gap between the host's phonon bands, from 269 to 379 cm⁻¹", "shares_of_its_kinetic_energy": {"Li#2": 0.79, "Zn#9": 0.04, "Zn#12": 0.04}, "moves_for_a_longest_of_1": {"N#1": "0.00 0.00 0.10", "Li#2": "0.03 -0.01 -1.00", "O#7": "0.04 0.02 -0.04", "O#8": "0.00 -0.04 -0.03", "Zn#9": "-0.04 -0.02 0.06", "Zn#12": "0.00 0.04 0.06"}, "changes_of_bonds_with_those_moves": {"N#1–Li#2": 1.1, "Li#2–O#6": -0.21, "Li#2–O#7": -0.22, "Li#2–O#8": -0.22}, "direction_of_Li#2's_move": "2° from the c axis", "isotopes_in_r²SCAN": [{"change": "⁶Li in place of ⁷Li at Li#2", "no_value": "It then mixes with other modes, or no longer counts as local."}]}], "light_atoms_in_r²SCAN": [{"atom": "N#1", "neighbours_Å": {"Zn#3": 1.917, "Zn#4": 1.917, "Zn#5": 1.918, "Li#2": 2.271}, "principal_axes": [{"axis": "-0.17 -0.99 0.00", "force_constant_eV/Å²": 17.8, "own_wavenumber_cm⁻¹": 588, "quartiles_cm⁻¹": [630, 630, 630]}, {"axis": "-0.99 0.17 0.00", "force_constant_eV/Å²": 17.7, "own_wavenumber_cm⁻¹": 586, "quartiles_cm⁻¹": [620, 620, 620]}, {"axis": "0.00 0.00 1.00", "force_constant_eV/Å²": 6.03, "own_wavenumber_cm⁻¹": 342, "quartiles_cm⁻¹": [320, 340, 340]}]}, {"atom": "Li#2", "neighbours_Å": {"O#6": 1.928, "O#7": 1.929, "O#8": 1.931, "N#1": 2.271}, "principal_axes": [{"axis": "-1.00 0.07 -0.01", "force_constant_eV/Å²": 5.44, "own_wavenumber_cm⁻¹": 459, "quartiles_cm⁻¹": [410, 490, 490]}, {"axis": "0.07 1.00 0.00", "force_constant_eV/Å²": 5.38, "own_wavenumber_cm⁻¹": 457, "quartiles_cm⁻¹": [420, 490, 490]}, {"axis": "0.01 0.00 -1.00", "force_constant_eV/Å²": 2.66, "own_wavenumber_cm⁻¹": 321, "quartiles_cm⁻¹": [320, 320, 320]}]}], "bonds_by_method_Å": {"mean from N#1 to Zn#3, Zn#4 and Zn#5": {"r²SCAN": 1.917, "HSE06": 1.925, "PBEsol": 1.904, "RPBE": 1.911, "r²SCAN on a shifted 2×2×2 k-mesh": 1.917}, "mean from Li#2 to O#6, O#7 and O#8": {"r²SCAN": 1.929, "HSE06": 1.921, "PBEsol": 1.934, "RPBE": 1.899, "r²SCAN on a shifted 2×2×2 k-mesh": 1.929}}, "host_crystal": {"primitive_cell_Å": ["3.2354 0.0000 0.0000", "-1.6177 2.8020 0.0000", "0.0000 0.0000 5.2115"], "supercell_matrices": {"72 sites": [[-1, -3, -1], [1, 3, -1], [3, 0, -1]]}}, "run_times": ["r²SCAN relaxation, force constants and local modes, in VASP, in the small cell (72 atoms): 19,365 s on 16 vCPUs (Intel Xeon).", "HSE06 relaxation and displacements, in VASP, in the small cell (72 atoms): 5,221 s on 32 vCPUs (Intel Xeon).", "PBEsol relaxation and displacements, in VASP, in the small cell (72 atoms): 820 s on 16 vCPUs (AMD EPYC).", "RPBE relaxation and displacements, in VASP, in the small cell (72 atoms): 1,388 s on 16 vCPUs (Intel Xeon).", "r²SCAN relaxation and displacements, in VASP, in the small cell, on a 2×2×2 k-mesh (72 atoms): 5,176 s on 32 vCPUs (AMD EPYC).", "r²SCAN single point at another spin, in VASP, in the small cell (72 atoms): 317 s on 16 vCPUs (AMD EPYC)."]}